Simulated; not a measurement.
{"material": "amorphous Si₈₉Ta₁₁ oxide", "family": "silicate, aluminate and oxynitride glasses", "design": {"Al": 0, "Mg": 0, "Sr": 0, "La": 0, "Y": 0, "Sc": 0, "Ta": 11, "Ti": 0, "nitrogen": 0}, "nominal_atomic_percent": {"Si": 29.13, "Ta": 3.6, "O": 67.27}, "method": "One small cell of this glass, which a learned potential quenched from the melt. r²SCAN in the DFT code relaxed the atoms without spin, in a cell whose volume the potential had set, and HSE06 was run on the result. A gap lies between a cell's highest filled and lowest empty levels at Γ, so tail and defect states count. The formation energy is from the elements' crystals and O₂ and N₂ molecules, with no correction. The quench is many orders of magnitude faster than any real melt's, and the glass has no hydrogen or pores, so a deposited film may be denser or lighter. This composition may crystallise or unmix when it is really melted.", "check_against_measurements": "None of these values has been checked against measurements.", "atoms_in_the_cell": {"O": 54, "Si": 22, "Ta": 4}, "shows_crystalline_order": false, "formation_energy_ev_per_atom": -2.945, "r2scan_gap_ev": 4.979, "hse06_gap_ev": 6.168, "relaxation": {"converged": true, "steps": 6, "energy_change_ev": -0.09, "largest_force_left_ev_per_angstrom": 0.021}, "structure_from_the_learned_potential": {"cubic_cell_side_angstrom": 10.726, "positions_angstrom": {"O": [[3.579, 1.17, 8.458], [6.637, 10.457, 10.26], [6.632, 0.396, 2.119], [2.55, 1.591, 6.1], [10.689, 2.132, 2.125], [1.935, 9.845, 0.372], [6.31, 4.472, 5.412], [6.781, 10.343, 4.759], [2.335, 0.948, 2.378], [1.894, 7.405, 1.128], [10.717, 3.931, 10.274], [1.806, 4.644, 6.095], [8.804, 6.349, 9.35], [0.66, 0.697, 4.353], [8.214, 5.33, 7.04], [8.394, 1.454, 3.844], [9.281, 7.247, 2.526], [10.666, 8.185, 10.214], [5.29, 6.988, 0.041], [8.404, 2.835, 0.581], [6.213, 6.079, 8.502], [10.051, 7.828, 7.523], [8.064, 6.142, 4.499], [3.894, 3.822, 4.612], [0.564, 4.948, 1.89], [7.192, 1.82, 6.12], [4.905, 0.478, 6.299], [0.692, 9.791, 6.543], [0.217, 9.085, 2.127], [5.993, 2.127, 0.075], [1.248, 5.703, 8.665], [7.091, 10.367, 7.52], [8.355, 8.895, 9.221], [0.926, 1.107, 8.239], [5.677, 8.601, 8.738], [2.194, 1.596, 10.627], [10.313, 8.295, 4.739], [6.248, 4.579, 0.669], [6.734, 6.558, 2.248], [2.485, 4.761, 0.129], [1.531, 3.08, 3.897], [9.778, 1.647, 6.231], [4.23, 5.678, 1.992], [8.692, 4.736, 2.291], [2.121, 3.343, 8.738], [4.682, 3.03, 6.961], [3.658, 6.919, 8.606], [8.781, 3.723, 5.085], [4.332, 0.217, 0.824], [4.209, 5.604, 6.492], [8.641, 9.678, 3.114], [7.474, 3.955, 9.209], [1.615, 7.431, 6.321], [2.222, 5.63, 3.706]], "Si": [[3.949, 1.59, 6.936], [5.167, 7.13, 9.151], [6.505, 0.346, 6.194], [1.137, 1.69, 3.179], [0.219, 8.281, 6.243], [8.55, 2.159, 5.301], [2.324, 4.281, 4.596], [5.901, 0.614, 0.663], [4.809, 4.234, 5.879], [2.17, 1.757, 9.036], [7.02, 3.367, 10.666], [1.41, 4.447, 9.682], [7.578, 0.108, 3.41], [9.825, 8.601, 3.197], [7.691, 5.429, 8.558], [0.914, 8.647, 0.726], [5.628, 5.939, 1.237], [7.833, 4.946, 5.536], [8.176, 6.146, 2.879], [9.528, 7.803, 9.077], [2.733, 0.434, 0.892], [6.932, 9.592, 8.94]], "Ta": [[9.969, 3.675, 1.317], [0.774, 0.881, 6.296], [2.496, 6.086, 7.253], [2.31, 5.734, 1.774]]}}, "structure_relaxed_by_dft": {"cubic_cell_side_angstrom": 10.726, "positions_angstrom": {"O": [[3.569, 1.176, 8.474], [6.616, 10.47, 10.195], [6.669, 0.412, 2.058], [2.507, 1.638, 6.146], [10.712, 2.095, 2.137], [1.942, 9.83, 0.376], [6.322, 4.474, 5.468], [6.689, 10.381, 4.706], [2.349, 0.892, 2.395], [1.807, 7.42, 1.194], [0.01, 3.893, 10.303], [1.832, 4.624, 6.098], [8.842, 6.337, 9.357], [0.668, 0.719, 4.385], [8.271, 5.359, 7.039], [8.39, 1.437, 3.845], [9.308, 7.241, 2.537], [10.633, 8.225, 10.225], [5.317, 7.007, 0.026], [8.408, 2.864, 0.574], [6.259, 6.11, 8.501], [10.073, 7.84, 7.528], [8.071, 6.131, 4.496], [3.929, 3.813, 4.623], [0.598, 4.887, 1.901], [7.168, 1.8, 6.112], [4.859, 0.498, 6.301], [0.735, 9.781, 6.566], [0.169, 9.161, 2.132], [5.991, 2.139, 0.038], [1.227, 5.673, 8.635], [7.055, 10.327, 7.454], [8.307, 8.861, 9.171], [0.925, 1.129, 8.266], [5.621, 8.608, 8.705], [2.201, 1.592, 10.659], [10.323, 8.313, 4.75], [6.273, 4.6, 0.625], [6.761, 6.549, 2.232], [2.463, 4.842, 0.123], [1.595, 3.072, 3.853], [9.748, 1.602, 6.242], [4.237, 5.696, 1.964], [8.731, 4.728, 2.314], [2.143, 3.349, 8.769], [4.659, 3.051, 6.99], [3.657, 6.873, 8.612], [8.774, 3.698, 5.097], [4.346, 0.218, 0.814], [4.192, 5.619, 6.483], [8.594, 9.652, 3.164], [7.496, 3.949, 9.175], [1.627, 7.42, 6.292], [2.249, 5.613, 3.713]], "Si": [[3.92, 1.616, 6.955], [5.168, 7.123, 9.141], [6.449, 0.346, 6.157], [1.167, 1.664, 3.191], [0.241, 8.282, 6.246], [8.532, 2.131, 5.307], [2.365, 4.267, 4.6], [5.91, 0.625, 0.617], [4.813, 4.247, 5.905], [2.174, 1.762, 9.066], [7.031, 3.375, 10.637], [1.405, 4.449, 9.694], [7.548, 0.114, 3.391], [9.808, 8.613, 3.21], [7.722, 5.433, 8.555], [0.875, 8.679, 0.749], [5.639, 5.953, 1.217], [7.85, 4.942, 5.55], [8.19, 6.134, 2.876], [9.517, 7.807, 9.078], [2.745, 0.418, 0.902], [6.892, 9.579, 8.885]], "Ta": [[9.992, 3.642, 1.343], [0.755, 0.875, 6.339], [2.486, 6.069, 7.253], [2.31, 5.757, 1.798]]}}, "run_times": ["a learned potential's quench at 7 K/ps in LAMMPS, 4 melts to a run, 4 runs (400 to 401 atoms): 3,723 to 3,883 s each on 4 vCPUs (AMD EPYC).", "a learned potential's quench of 6 small cells in LAMMPS (79 atoms): 171 s on 4 vCPUs (AMD EPYC).", "r²SCAN relaxation, 6 runs (79 to 83 atoms): 18 to 37 s each on 16 vCPUs (AMD EPYC, Intel Xeon).", "r²SCAN single point, 6 runs (79 to 83 atoms): 6 to 11 s each on 16 vCPUs (AMD EPYC, Intel Xeon).", "HSE06 single point, 6 runs (79 to 83 atoms): 13 to 21 s each on 16 vCPUs (AMD EPYC, Intel Xeon)."]}